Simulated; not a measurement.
{"subject": "Segregation of Ru to the Σ5 (001) twist boundary of Ir (fcc)", "series": ["Guests at the Σ5 (001) twist boundary of Ir (fcc), in which the guest changes", "Ru at the grain boundaries of Ir (fcc), in which the boundary changes", "Ru at the Σ5 (001) twist boundary of fcc metals, in which the host changes"], "method": "Plane-wave PAW r²SCAN, at a cutoff of 570 eV, with no spin–orbit coupling, zero-point energy or entropy. The periodic cell has 140 sites and one guest for every 0.74 nm² of the boundary, 8.6 Å from its images. Its size is fixed, and its second boundary, whose atoms are held, is 13.7 Å away. The learned potential PET-MAD proposed forms at the boundary from 35 starts. r²SCAN relaxed 14 of those forms, mostly the likeliest to be lowest. The perfect crystal, in a cell of 108 sites, was searched likewise. The starts had the guest both on sites and in holes, and an atom that it replaces goes to the perfect crystal. The boundary has more symmetry than the whole cell, so some of the forms that were relaxed may be near copies. Only the lowest of any that match is listed. A guest beside a vacancy wasn't tried, and a large one may lie lower there. Relaxations ran to 0.015 eV/Å, looser than the program's default, on 5 k-points with a Gaussian smearing of 0.25 eV. Each energy is a single point on 28 k-points, at a smearing of 0.15 eV, with a search for lower electronic states, extrapolated to no smearing. In those the program solves a few k-points and interpolates to the rest, which isn't its default, and the search's trials take a coarser mesh. The other cells' meshes are about as dense. The other methods are such single points on r²SCAN's lowest structures, scaled to their own volume of Ir: PBEsol (360 eV, lengths × 0.9959) and RPBE (360 eV, lengths × 1.011). Neighbours are an element's atoms up to 1.25 times as far as its nearest. A segregation energy is a form's energy less that of the guest's lowest form in the perfect crystal, so a negative one means that the boundary binds it. Whether the guest would dissolve or precipitate isn't tested.", "known_errors": "In our tests on 14 cases in metals, twice the area moved the lowest segregation energy by 0.04 eV on average (6% of the mean size, and at most 0.20 eV), and the change in the work of separation by 0.05 eV on average (5% of the mean size, and at most 0.39 eV). Harder searches on other potentials found a form over 0.05 eV lower, in the bulk or at the boundary, in none of 40 random cases, and on the faces in 1 of 40.", "lab_check": "This sort missed its lab check, of segregation energies in metals. Differences between guests' enthalpies in one metal were off by 0.43 eV, or 139% of their measured size. The median of three of our higher-energy boundaries stood for a polycrystal. Ours is the lowest site's energy at 0 K, while a measurement is made hot, and averages over many sites.", "clean_boundary": {"method": "r²SCAN", "crystal": "fcc", "sigma": 5, "disorientation_deg": 36.87, "energy_J_m2": 1.34, "excess_volume_A": 0.26, "work_of_separation_J_m2": 4.97, "roomiest_hole_radius_A": 2.02, "roomiest_hole_radius_in_the_bulk_A": 1.92, "repeat_in_coincidence_cells": 1, "found_by": "A search of 1,067 trials on interatomic potentials, ranked by the learned PET-MAD, varied the grains' slide, the boundary's number of atoms and its repeat, at the crystal's composition. r²SCAN relaxed the lowest candidates, and this is the lowest of those that ended soundly, or the simplest that ties with it."}, "in_the_perfect_crystal": [{"form": "in place of Ir", "r²SCAN": {"site_without_the_guest": {"neighbours": "12 Ir at a mean 2.72 Å", "Voronoi_volume_A3": 14.2}, "guest_to_neighbours_A": {"Ir": [2.71, 2.71, 2.71, 2.71, 2.71, 2.71, 2.71, 2.71, 2.71, 2.71, 2.71, 2.71]}, "guest_Voronoi_volume_A3": 14.0, "largest_move_of_the_host_A": 0.01, "guest_Bader_charge_e": 0.38}}], "at_the_boundary": [{"form": "in place of Ir, 3.0 Å from the plane", "r²SCAN": {"site_without_the_guest": {"neighbours": "12 Ir at a mean 2.72 Å", "Voronoi_volume_A3": 14.2}, "guest_to_neighbours_A": {"Ir": [2.63, 2.64, 2.65, 2.69, 2.7, 2.71, 2.73, 2.73, 2.73, 2.73, 2.73, 2.83]}, "guest_Voronoi_volume_A3": 14.0, "largest_move_of_the_host_A": 0.02, "guest_Bader_charge_e": 0.4, "segregation_energy_eV": -0.05}}, {"form": "in place of Ir, 3.0 Å from the plane (the tightest site)", "r²SCAN": {"site_without_the_guest": {"neighbours": "12 Ir at a mean 2.70 Å", "Voronoi_volume_A3": 13.9}, "guest_to_neighbours_A": {"Ir": [2.65, 2.65, 2.65, 2.65, 2.71, 2.71, 2.71, 2.71, 2.71, 2.71, 2.71, 2.71]}, "guest_Voronoi_volume_A3": 13.8, "largest_move_of_the_host_A": 0.02, "guest_Bader_charge_e": 0.37, "segregation_energy_eV": -0.01}}, {"form": "in place of Ir, 0.9 Å from the plane (the roomiest site)", "r²SCAN": {"site_without_the_guest": {"neighbours": "12 Ir at a mean 2.80 Å", "Voronoi_volume_A3": 15.9}, "guest_to_neighbours_A": {"Ir": [2.74, 2.74, 2.74, 2.75, 2.8, 2.8, 2.81, 2.81, 2.81, 2.82, 2.82, 2.83]}, "guest_Voronoi_volume_A3": 15.7, "largest_move_of_the_host_A": 0.02, "guest_Bader_charge_e": 0.37, "segregation_energy_eV": 0.2}}], "lowest_form": {"segregation_energy_eV": {"r²SCAN": -0.05, "PBEsol": -0.04, "RPBE": -0.04}, "agreement": "In r²SCAN, PBEsol and RPBE the value is within 0.05 eV of zero."}, "cohesion": {"method": "The cell is parted at the weakest cut that was found for the clean boundary (others may be as weak) by 13 Å of vacuum, with a dipole correction, and relaxed. The change in the work of separation is the guest's energy on the faces less that in its lowest form at the boundary (Rice and Wang's measure), so a positive one strengthens it and a negative one embrittles it. This is ideal brittle parting, with no plasticity, and it matters only as far as the guest gathers there. r²SCAN relaxed 2 of the potential's forms on the faces.", "lab_check": "This sort passed its lab check, of the sign of a guest's effect on cohesion in metals. Most of those measurements are loose, and the size of the change is unchecked.", "with_the_guest_in_its_lowest_form_on_or_just_under_either_face": {"form": "in place of Ir, 1.8 Å beneath the outermost plane of a face", "r²SCAN": {"site_without_the_guest": {"neighbours": "12 Ir at a mean 2.70 Å", "Voronoi_volume_A3": 13.9}, "guest_to_neighbours_A": {"Ir": [2.62, 2.62, 2.62, 2.62, 2.71, 2.71, 2.71, 2.71, 2.73, 2.73, 2.73, 2.73]}, "guest_Voronoi_volume_A3": 13.7, "largest_move_of_the_host_A": 0.01, "guest_Bader_charge_e": 0.45, "change_in_work_function_eV": -0.02, "segregation_energy_eV": -0.07}, "change_in_work_of_separation_eV_per_guest": {"r²SCAN": -0.02, "PBEsol": -0.02, "RPBE": -0.03}, "at_this_coverage": {"r²SCAN": {"J_m2": 0.0, "percent_of_the_clean_work": -0.1}}, "agreement": "In r²SCAN, PBEsol and RPBE the value is within 0.05 eV of zero."}, "with_the_guest_left_where_that_cut_finds_it": "the same form"}, "structure": {"about": "The lowest form at the boundary, relaxed in r²SCAN, in Å, from the guest outwards. The boundary is normal to z.", "cell": [[6.079, 6.079, 0.0], [-6.079, 6.079, 0.0], [-1.223, -2.433, 27.438]], "atoms": "Ru 0.00 0.00 0.00; Ir 1.82 0.62 -1.81; Ir -0.58 1.83 -1.81; Ir 0.63 -1.84 -1.80; Ir -2.41 1.19 0.02; Ir -1.20 -2.42 0.02; Ir 1.22 2.42 0.06; Ir -1.81 -0.61 1.94; Ir 1.82 0.59 1.95; Ir 2.44 -1.22 0.02; Ir -0.61 1.81 1.95; Ir 0.62 -1.81 1.95; Ir -1.81 -0.61 -2.09; Ir -3.62 -1.22 0.02; Ir -1.21 3.65 0.02; Ir 3.65 1.20 0.02; Ir 1.22 -3.65 0.06; Ir 0.01 0.00 3.87; Ir 0.00 -1.21 -4.14; Ir -1.21 1.19 -4.15; Ir 0.63 4.23 -1.81; Ir 3.03 3.02 -1.81; Ir -0.58 -4.25 -1.81; Ir -3.05 3.02 -1.81; Ir -4.26 0.62 -1.81; Ir 1.24 2.42 -3.84; Ir -4.25 0.59 1.95; Ir -3.02 -3.05 1.96; Ir -0.61 -4.26 1.95; Ir 0.62 4.26 1.95; Ir -2.42 1.21 3.88; Ir -1.20 -2.43 3.87; Ir 4.26 -0.62 1.95; Ir 1.23 2.42 3.88; Ir 2.43 -1.23 3.88; Ir 3.06 -3.05 1.96; Ir 4.26 -0.62 -2.11; Ir 2.46 -0.02 -4.15; Ir -2.40 -2.42 -4.14; Ir 1.24 -3.66 -3.85; Ir -1.20 3.65 3.88; Ir -3.65 -1.23 3.88; Ir 3.66 1.21 3.88; Ir 1.23 -3.66 3.89; Ir -3.61 -0.02 -4.15; Ir -2.40 3.65 -4.14; Ir 0.63 0.61 -5.98; Ir 0.00 6.07 0.01; Ir -1.82 -0.61 5.79; Ir -0.60 1.83 5.80; Ir 1.85 0.60 5.80; Ir 0.62 -1.84 5.80; Ir -1.81 -0.62 -6.02; Ir 0.00 4.87 -4.15; Ir 4.87 1.19 -4.15; Ir 1.84 -1.85 -5.98; Ir -0.58 3.03 -5.98; Ir -0.58 -3.05 -5.98; Ir -3.03 1.82 -5.98; Ir 3.04 1.82 -5.98; Ir -4.23 0.60 5.80; Ir 0.01 -6.08 3.87; Ir 0.62 4.24 5.80; Ir 4.26 -0.61 5.79; Ir -0.60 -4.25 5.80; Ir -3.03 -3.05 5.80; Ir 3.05 -3.05 5.81; Ir 4.27 -0.62 -6.02; Ir 1.84 4.23 -5.98; Ir 0.01 -0.01 7.70; Ir 0.03 -1.22 -7.92; Ir -1.20 1.22 -7.92; Ir -5.45 0.61 -5.98; Ir -2.42 1.22 7.74; Ir -1.22 -2.44 7.74; Ir 1.24 2.43 7.74; Ir 2.45 -1.23 7.74; Ir 2.44 -0.01 -7.91; Ir 1.23 2.42 -7.92; Ir -2.41 -2.45 -7.91; Ir -3.63 -1.23 7.74; Ir -1.22 3.64 7.74; Ir 3.66 1.22 7.74; Ir 1.24 -3.65 7.74; Ir -3.64 -0.01 -7.92; Ir 1.23 -3.66 -7.92; Ir -2.41 3.63 -7.92; Ir 0.03 4.86 -7.91; Ir 4.88 1.22 -7.91; Ir -0.58 1.80 9.57; Ir -1.80 -0.60 9.57; Ir 1.82 0.59 9.57; Ir 0.61 -1.82 9.57; Ir 0.01 -6.09 7.70; Ir 0.61 0.60 -9.84; Ir -1.81 -0.62 -9.84; Ir 1.86 -1.83 -9.84; Ir -0.59 -3.03 -9.84; Ir -0.59 3.05 -9.84; Ir -3.03 1.80 -9.84; Ir 3.05 1.80 -9.84; Ir -4.26 0.59 9.57; Ir -0.58 -4.28 9.57; Ir 4.28 -0.60 9.57; Ir 4.27 -0.62 -9.84; Ir -3.03 -3.05 9.87; Ir 3.05 -3.05 9.87; Ir 1.86 4.24 -9.84; Ir -5.47 -1.82 9.57; Ir 0.01 -0.01 11.60; Ir 0.03 -1.22 -11.76; Ir -1.20 1.22 -11.76; Ir 0.61 6.68 -9.84; Ir 2.44 -0.01 -11.76; Ir 1.23 2.42 -11.76; Ir -1.22 2.44 11.91; Ir -2.44 -1.24 11.91; Ir 2.45 1.22 11.91; Ir 1.24 -2.45 11.91; Ir -3.64 -0.01 -11.76; Ir 1.23 -3.66 -11.76; Ir -3.63 1.22 11.91; Ir -1.22 -3.64 11.91; Ir 3.64 -1.24 11.91; Ir -2.41 3.63 -11.76; Ir 0.03 4.86 -11.76; Ir 4.88 1.22 -11.76; Ir 3.67 3.63 -11.76; Ir -4.84 -2.45 11.91; Ir 0.01 -6.09 11.60; Ir 0.63 0.61 -13.70; Ir -1.81 -0.62 -13.66; Ir 1.84 -1.84 -13.70; Ir -0.58 3.03 -13.70; Ir -0.58 -3.05 -13.70; Ir -3.04 1.82 -13.70; Ir 3.04 1.82 -13.70; Ir 4.27 -0.62 -13.66; Ir 1.84 4.23 -13.70; Ir 0.63 6.69 -13.70"}, "run_times": ["relaxations with the learned potential PET-MAD, which propose the guest's sites, 3 runs (108 to 140 atoms): 94 to 197 s each on 16 vCPUs (AMD EPYC).", "r²SCAN relaxation, 4 runs (108 to 109 atoms): 135 to 591 s each on 8 vCPUs (AMD EPYC).", "r²SCAN single point, with a search for lower electronic states, in the DFT code (108 atoms): 302 s on 16 vCPUs (AMD EPYC).", "r²SCAN single point, with a search for lower electronic states, in the DFT code, 3 runs (108 to 140 atoms): 52 to 82 s each on one H200.", "PBEsol stresses of the perfect crystal, for its lattice, in the DFT code (1 atoms): 5 s on 16 vCPUs (AMD EPYC).", "PBEsol single point, with a search for lower electronic states, in the DFT code, 2 runs (108 atoms): 196 to 259 s each on 8 vCPUs (AMD EPYC).", "RPBE stresses of the perfect crystal, for its lattice, in the DFT code (1 atoms): 5 s on 16 vCPUs (AMD EPYC).", "RPBE single point, with a search for lower electronic states, in the DFT code, 2 runs (108 atoms): 175 to 401 s each on 8 vCPUs (AMD EPYC).", "r²SCAN relaxation, 2 runs (140 atoms): 12 to 15 s each on one H200.", "r²SCAN relaxation, 17 runs (140 atoms): 256 to 1,239 s each on 16 vCPUs (AMD EPYC, Intel Xeon).", "r²SCAN relaxation (140 atoms): 12 s on one H100.", "r²SCAN single point, with a search for lower electronic states, in the DFT code, 9 runs (140 atoms): 61 to 107 s each on one H100.", "PBEsol single point, with a search for lower electronic states, in the DFT code, 4 runs (140 atoms): 23 to 34 s each on one H100.", "RPBE single point, with a search for lower electronic states, in the DFT code, 4 runs (140 atoms): 29 to 38 s each on one H100.", "r²SCAN single point, with a search for lower electronic states, in the DFT code, in which at least one calculation stopped for want of memory: 246 s on 16 vCPUs (AMD EPYC)."]}